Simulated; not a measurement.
{"series": "Paramagnetic pairs with an interstitial C in silicon, at the charge -1", "what_changes": "its partner (a small v is a vacancy)", "about": "These values are gathered from the members' own records, and the series may have further members that aren't given here. A pair of members is compared in the methods that have both. The methods disagree on it if two put it in opposite orders, each by more than any stated margin, and it's otherwise too close to tell if one is within that margin. Signs are counted likewise. A percentage is null where the mean size is within the margin. Agreement between methods doesn't show that they're right.", "quantities": [{"quantity": "the principal hyperfine coupling of ²⁹Si, for the shell and along the axis where it's largest in HSE06, in MHz", "methods_and_checks": ["These are calculated by DFT in VASP, in HSE06, a dielectric-dependent PBE0, r²SCAN and PBEsol, all at HSE06's static structure, with no spin–orbit coupling. Even in the hybrids, a small isotropic part can be off by tens of per cent or more for that reason, as each record's tests on radicals show. Each cell has one k-point. For the same spin density a coupling goes as 1/S. Against measured couplings, HSE06's median error in size was 7% for nuclei other than transition-metal guests' own, which passed our check, and 39% for those, which missed it: d³ and d⁵ ions were too small, and the d⁷ and d⁸ ions of Co, Ni and Cu too large."], "members": [{"member": "C_Si, S = 1/2", "HSE06": -135.0, "DD-PBE0": -131.0, "r²SCAN": -136.0, "PBEsol": -123.0}, {"member": "C_i, S = 1/2", "HSE06": -60.9, "DD-PBE0": -67.6, "r²SCAN": -63.3, "PBEsol": -77.7}, {"member": "Ge_Si, S = 1/2", "note": "In PBEsol this coupling differs between the one k-point and a mesh by 13% of the larger.", "HSE06": -210.0, "DD-PBE0": -177.0, "r²SCAN": -236.0, "PBEsol": -142.0}, {"member": "Pt_Si, S = 1/2", "note": "no value for PBEsol, whose state differs from HSE06's", "HSE06": -62.4, "DD-PBE0": -61.1, "r²SCAN": -65.8}, {"member": "Sn_Si, S = 1/2", "note": "its spin is spread widely. In PBEsol this coupling differs between the one k-point and a mesh by 16% of the larger.", "HSE06": -217.0, "DD-PBE0": -178.0, "r²SCAN": -232.0, "PBEsol": -135.0}, {"member": "Zn_Si, S = 1/2", "note": "perhaps not the lowest state", "HSE06": -66.5, "DD-PBE0": -67.6, "r²SCAN": -65.7, "PBEsol": -68.1}], "agreement": {"margin": 1.0, "all methods": {"on_each_member's_sign": {"agree": 6, "disagree": 0}, "on_each_pair's_order": {"agree": 11, "disagree": 3, "too_close_to_tell": 1}}, "DD-PBE0 against HSE06": {"on_each_member's_sign": {"agree": 6, "disagree": 0}, "on_each_pair's_order": {"agree": 12, "disagree": 1, "too_close_to_tell": 2}, "mean_difference": 11.6, "mean_absolute_difference_as_percent_of_the_mean_size": 11.3, "mean_absolute_difference_in_changes_between_members_as_percent_of_their_mean_size": 25.8}, "r²SCAN against HSE06": {"on_each_member's_sign": {"agree": 6, "disagree": 0}, "on_each_pair's_order": {"agree": 13, "disagree": 1, "too_close_to_tell": 1}, "mean_difference": -7.83, "mean_absolute_difference_as_percent_of_the_mean_size": 6.5, "mean_absolute_difference_in_changes_between_members_as_percent_of_their_mean_size": 13.7}, "PBEsol against HSE06": {"on_each_member's_sign": {"agree": 5, "disagree": 0}, "on_each_pair's_order": {"agree": 8, "disagree": 2}, "mean_difference": 28.7, "mean_absolute_difference_as_percent_of_the_mean_size": 26.2, "mean_absolute_difference_in_changes_between_members_as_percent_of_their_mean_size": 58.6}}}]}